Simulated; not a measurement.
{"property": "nucleation of a metal on a surface: a small cluster, flat against heaped", "metal": "Ir", "atoms": 4, "substrate": "monolayer MoTe₂", "series": ["Ir clusters on monolayer MoTe₂, by the number of atoms", "Clusters of 4 atoms on monolayer MoTe₂, by the metal", "Clusters of 4 Ir atoms, by the substrate"], "slab": "It's one free-standing layer. Its cell has 48 atoms.", "method": "Plane-wave PAW DFT, with a dipole correction, a 2×2 k-mesh and 0.03 eV of Gaussian smearing, from which the energies are extrapolated to none. r²SCAN+rVV10 (cutoff 570 eV) chose the structures. PBEsol (420 eV) and rev-vdW-DF2 (420 eV) relaxed those again wherever they give a value, with no wider search. Each of these has its own lattice constant. HSE06+D3(BJ) (420 eV) gives single points on r²SCAN+rVV10's structures. In the DFT code each final energy had a search for lower electronic states with collinear spins, which doesn't try every magnetic order. There is no spin–orbit, zero-point or thermal term, and no vibrations were calculated. The free atom is in each method's lowest state, which needn't be the real atom's.", "search": "The learned potentials PET-MAD-S v1.6.0 and PET-OMat-S v1.0.0 (with D3) and a third one relaxed 470 random, grown and altered starts, and any that split or came within 4.3 Å of its periodic image was dropped. r²SCAN+rVV10 at 450 eV on a 1×1 k-mesh shifted off Γ began to relax 21 of their low structures, and went on with 9, of which 5 had the full settings. A potential also chose some of the relaxations' steps, but every structure here ends on DFT's own forces (at most 0.06 eV/Å, or 0.08 in the other relaxed methods).", "definitions": "A cluster is heaped if an atom sits on top of others, or stands over 1.2 Å above one and clearly further from the slab, so an upright one counts. Any other is called flat, and can be tilted, puckered or even three-dimensional. Either may be a saddle. One under which a bond of the slab has parted counts apart, as reacted. Reactions, alloying and defects weren't searched for. But for their difference, the energies are of the lower of flat and heaped, and a positive binding is a gain.", "known_errors": "This method missed our own marks against measurements. In r²SCAN+rVV10, dimers' binding on metals had a median error of 47% (0.09 eV; always guessing the measured median gives 34%), too strong in 6 of 14, with the right sign in 10 of 11 changes over 0.1 eV. Lone atoms' binding, nearly all on metals, had a median error of 26% (0.53 eV; always guessing the measured median gives 15%), too strong in 21 of 26, with the right sign in 48 of 62 changes over 0.1 eV. Whether the flat cluster of six is the lower gave the observed wetting in 50 of 59 pairs, and wrongly said 'wets' in 9 and 'does not wet' in 0, while guessing that metals alone are wetted gets 50. No nitride, silica or passivated face was among these. A search of twice the effort from another seed, on 25 random pairs of this sort, ended over 0.1 eV lower for 8 of 129 structures and as much higher for 1 (by at most 1.2 eV, or 11% of that one's binding against free atoms). It found 6 forms that the first hadn't, and missed 3. With a denser mesh (and a metal one layer thicker) or a wider sheet, the binding per atom of 12 clusters of four against free atoms moved by at most 0.09 eV (2%). Heaped less flat moved by at most 0.11 eV (10% of its mean size), but for one case whose new search missed the lowest heap, by 2.0 eV.", "doubts": ["Some of these results are doubtful; see the notes after them."], "note": "Its flat form's atoms differ in height by 0.8 Å, so that form isn't a level layer.", "energies_eV": {"heaped less flat, for the whole cluster (positive if flat is lower)": {"r²SCAN+rVV10": -1.26, "PBEsol": -1.18, "rev-vdW-DF2": -1.05, "HSE06+D3(BJ)": -1.34}, "binding per atom, against lone adatoms": {"r²SCAN+rVV10": 1.17, "PBEsol": 1.18, "rev-vdW-DF2": 1.18, "HSE06+D3(BJ)": 1.05}, "binding of the last atom, against a lone adatom": {"r²SCAN+rVV10": 2.14, "PBEsol": 2.29, "rev-vdW-DF2": 2.16}, "energy per atom over the bulk metal": {"r²SCAN+rVV10": 2.97, "PBEsol": 2.93, "rev-vdW-DF2": 2.88}, "binding per atom, against free atoms": {"r²SCAN+rVV10": 4.61, "PBEsol": 5.44, "rev-vdW-DF2": 4.83, "HSE06+D3(BJ)": 4.47}, "binding against two clusters, of 2 and 2 atoms": {"r²SCAN+rVV10": 3.91, "PBEsol": 3.74, "rev-vdW-DF2": 3.61, "HSE06+D3(BJ)": 3.71}}, "agreement_on_the_sign": {"heaped less flat, for the whole cluster (positive if flat is lower)": "all 4 methods agree", "binding per atom, against lone adatoms": "all 4 methods agree"}, "reacted_over_the_lowest_intact_in_r²SCAN+rVV10_eV": -2.7, "structures_in_r²SCAN+rVV10": {"surface_cell_ang": [[14.16, 0.0], [7.08, 12.26]], "flat": {"shape": "planar", "raised_atoms": 0, "distances_between_neighbours_ang": [2.47, 2.48, 2.54, 2.54], "each_atom's_nearest_in_the_slab_ang": ["Te 2.49, Te 2.58, Te 2.58", "Te 2.63, Te 2.98", "Te 2.52, Te 2.75, Te 2.75", "Te 2.63, Te 2.98"], "heights_over_the_clean_slab's_highest_atom_but_H_ang": [1.21, 2.05, 1.65, 2.05], "largest_move_of_a_slab_atom_but_H_ang": 0.42, "bader_charge_e": -0.95, "atoms'_Hirshfeld_moments_muB": [0.0, -0.8, 0.0, 0.8], "moment_of_the_cell_muB": 0.0, "highest_filled_and_lowest_empty_level_on_the_mesh_from_the_vacuum_eV": [-4.7, -4.24], "binding_within_the_cluster_lifted_off_and_frozen_eV": 12.0, "binding_of_that_frozen_cluster_to_the_slab_eV": 5.18, "distance_to_its_periodic_image_ang": 10.7, "atoms_from_its_middle_ang": ["Ir 0.00 1.69 -0.53", "Ir 1.71 0.02 0.31", "Ir 0.00 -1.72 -0.09", "Ir -1.71 0.02 0.31"], "nearest_slab_atoms_ang": ["Te 0.00 -0.22 -2.12", "Te 1.85 3.10 -1.65", "Te -1.85 3.10 -1.65", "Te 3.44 -0.07 -1.67", "Te -3.44 -0.07 -1.67", "Te 1.71 -3.11 -1.74", "Te -1.71 -3.11 -1.74", "Mo 0.00 2.08 -3.52"]}, "heaped": {"shape": "three-dimensional", "raised_atoms": 1, "distances_between_neighbours_ang": [2.42, 2.42, 2.46], "each_atom's_nearest_in_the_slab_ang": ["Te 3.39", "Te 2.50, Te 2.50, Te 2.55", "Te 2.49, Te 2.49, Te 2.55", "Te 2.50, Te 2.51, Te 2.55"], "heights_over_the_clean_slab's_highest_atom_but_H_ang": [2.63, 1.32, 1.3, 1.32], "largest_move_of_a_slab_atom_but_H_ang": 0.22, "bader_charge_e": -1.31, "atoms'_Hirshfeld_moments_muB": [1.1, 0.1, 0.3, 0.1], "moment_of_the_cell_muB": 2.0, "highest_filled_and_lowest_empty_level_on_the_mesh_from_the_vacuum_eV": [-4.64, -4.58], "binding_within_the_cluster_lifted_off_and_frozen_eV": 10.06, "binding_of_that_frozen_cluster_to_the_slab_eV": 8.38, "distance_to_its_periodic_image_ang": 10.6, "atoms_from_its_middle_ang": ["Ir -0.02 -0.01 0.99", "Ir 0.02 -2.05 -0.32", "Ir 1.77 1.02 -0.34", "Ir -1.76 1.04 -0.32"], "nearest_slab_atoms_ang": ["Te 0.01 2.26 -1.59", "Te 1.96 -1.12 -1.59", "Te -1.95 -1.12 -1.58", "Te 3.71 2.14 -1.54", "Te -3.68 2.14 -1.59", "Te 0.01 -4.26 -1.59", "Mo 1.86 1.08 -3.34", "Mo -1.84 1.07 -3.34", "Mo 0.01 -2.13 -3.34"]}, "reacted": {"shape": "three-dimensional", "distances_between_neighbours_ang": [2.51, 2.51, 2.52, 2.7, 2.7, 2.72], "each_atom's_nearest_in_the_slab_ang": ["Te 2.55, Te 2.55, Te 2.68, Mo 2.75", "Te 2.55, Te 2.55, Te 2.68, Mo 2.74", "Mo 2.45, Mo 2.45, Mo 2.45", "Te 2.55, Te 2.55, Te 2.68, Mo 2.75"], "heights_over_the_clean_slab's_highest_atom_but_H_ang": [0.7, 0.72, -1.26, 0.69], "slab_bonds_parted": {"Mo–Te": 6}, "largest_move_of_a_slab_atom_but_H_ang": 1.35, "bader_charge_e": -1.46, "atoms'_Hirshfeld_moments_muB": [0.2, 0.1, -0.1, 0.2], "moment_of_the_cell_muB": 2.0, "highest_filled_and_lowest_empty_level_on_the_mesh_from_the_vacuum_eV": [-4.31, -4.19], "distance_to_its_periodic_image_ang": 11.4, "atoms_from_its_middle_ang": ["Ir -1.35 0.79 0.48", "Ir 1.35 0.78 0.51", "Ir 0.00 0.00 -1.47", "Ir 0.01 -1.57 0.48"], "nearest_slab_atoms_ang": ["Mo -0.09 -2.35 -2.15", "Mo 2.04 1.18 -2.11", "Mo -2.08 1.10 -2.15", "Te 2.53 -1.46 0.81", "Te 0.00 2.92 0.81", "Te -2.52 -1.45 0.81", "Te 3.61 2.08 -0.07", "Te -0.02 -4.18 -0.11", "Te -3.63 2.07 -0.11", "Te -0.02 2.08 -3.65", "Te 1.79 -1.05 -3.65", "Te -1.83 -1.05 -3.79"]}}, "states_in_HSE06+D3(BJ)": {"flat": {"moment_of_the_cell_muB": 0.0, "highest_filled_and_lowest_empty_level_on_the_mesh_from_the_vacuum_eV": [-4.83, -3.98]}, "heaped": {"moment_of_the_cell_muB": 2.0, "highest_filled_and_lowest_empty_level_on_the_mesh_from_the_vacuum_eV": [-4.76, -4.31]}, "clean slab": {"band_edges_from_the_vacuum_on_a_3x3_mesh_through_Gamma_eV": [-5.21, -3.7]}, "D3's_part_of_heaped_less_flat_which_can_jump_with_coordination_eV": -0.06}, "lone_adatom": {"binding_against_the_free_atom_eV": {"r²SCAN+rVV10": 3.44, "PBEsol": 4.26, "rev-vdW-DF2": 3.66, "HSE06+D3(BJ)": 3.42}, "in_r²SCAN+rVV10": {"each_atom's_nearest_in_the_slab_ang": ["Te 2.48, Te 2.48, Te 2.48, Mo 2.79"], "heights_over_the_clean_slab's_highest_atom_but_H_ang": [1.1], "largest_move_of_a_slab_atom_but_H_ang": 0.27, "bader_charge_e": -0.5, "atoms'_Hirshfeld_moments_muB": [0.5], "moment_of_the_cell_muB": 1.0, "highest_filled_and_lowest_empty_level_on_the_mesh_from_the_vacuum_eV": [-4.81, -4.51]}}, "free_atom's_unpaired_electrons": {"r²SCAN+rVV10": 3.0, "PBEsol": 3.0, "rev-vdW-DF2": 3.0, "HSE06+D3(BJ)": 3.0}, "bulk_metal_cohesive_energy_eV": {"r²SCAN+rVV10": 7.58, "PBEsol": 8.38, "rev-vdW-DF2": 7.71}, "clean_slab_in_r²SCAN+rVV10": {"band_edges_from_the_vacuum_on_a_3x3_mesh_through_Gamma_eV": [-5.07, -3.9]}, "other_runs": "Those of the lone adatom, the clean slab and the other references are in this pair's record of two atoms, and each smaller cluster's in its own.", "notes_on_the_results": {"doubts": ["With 2, 3 and 4 Ir a reacted structure lies lower in r²SCAN+rVV10, so the intact ones that the energies use are only metastable.", "The program questioned the state or energy of the heaped cluster in HSE06+D3(BJ) (unconfirmed_state)."]}, "run_times": ["relaxations with a learned potential, and not DFT, 5 runs (52 atoms): 1 to 14 s each on one shared H100.", "search for a cluster's structures on the learned potential PET-MAD-S v1.6.0 (52 atoms): 202 s on 8 vCPUs (AMD EPYC).", "search for a cluster's structures on the learned potential PET-OMat-S v1.0.0 (52 atoms): 177 s on 8 vCPUs (AMD EPYC).", "r²SCAN+rVV10 points of a first look at a cluster, in the DFT code, 8 runs (52 atoms): 245 to 904 s each on 8 vCPUs (AMD EPYC, AMD EPYC 9755, Intel Xeon).", "r²SCAN+rVV10 points of a first look at a cluster (first steps chosen on PET-MAD-S v1.6.0, corrected to them), in the DFT code, 4 runs (52 atoms): 189 to 866 s each on 8 vCPUs (AMD EPYC, AMD EPYC 9755, Intel Xeon).", "r²SCAN+rVV10 points of a first look at a cluster (first steps chosen on PET-OMat-S v1.0.0, corrected to them), in the DFT code, 9 runs (52 atoms): 207 to 1,282 s each on 8 vCPUs (AMD EPYC, AMD EPYC 9755, Intel Xeon).", "r²SCAN+rVV10 points that relax a cluster (first steps chosen on PET-OMat-S v1.0.0, corrected to them), in the DFT code, 3 runs (52 atoms): 405 to 1,465 s each on 8 vCPUs (Intel Xeon).", "r²SCAN+rVV10 points that relax a cluster (first steps chosen on PET-MAD-S v1.6.0, corrected to them), in the DFT code, 2 runs (52 atoms): 198 to 263 s each on 8 vCPUs (Intel Xeon).", "r²SCAN+rVV10 points that relax a cluster, in the DFT code, 3 runs (52 atoms): 230 to 411 s each on 8 vCPUs (AMD EPYC 9755, Intel Xeon).", "r²SCAN+rVV10 points that relax a cluster, with the search for lower states (first steps chosen on PET-MAD-S v1.6.0, corrected to them), in the DFT code, 2 runs (52 atoms): 1,127 to 2,013 s each on 16 vCPUs (Intel Xeon, Intel Xeon 6975P-C).", "r²SCAN+rVV10 points that relax a cluster, with the search for lower states, in the DFT code (52 atoms): 679 s on 16 vCPUs (AMD EPYC).", "r²SCAN+rVV10 points that relax a cluster, with the search for lower states (first steps chosen on PET-OMat-S v1.0.0, corrected to them), in the DFT code, 2 runs (52 atoms): 811 to 1,166 s each on 16 vCPUs (AMD EPYC, AMD EPYC 9R45).", "PBEsol points that relax a cluster, with the search for lower states, in the DFT code (52 atoms): 2,098 s on 16 vCPUs (Intel Xeon).", "rev-vdW-DF2 points that relax a cluster, with the search for lower states, in the DFT code (52 atoms): 1,225 s on 16 vCPUs (Intel Xeon).", "HSE06+D3(BJ) single point of a cluster on its slab, with the search for lower states, in the DFT code, 2 runs (52 atoms): 4,990 to 8,260 s each on 32 vCPUs (AMD EPYC 9755, Intel Xeon).", "r²SCAN+rVV10 single points of a cluster lifted off its slab, with the search for lower states, in the DFT code, 2 runs (4 atoms): 357 to 875 s each on 8 vCPUs (AMD EPYC 9755).", "PBEsol points that relax a cluster, with the search for lower states (first steps chosen on PET-MAD-S v1.6.0, corrected to them), in the DFT code (52 atoms): 533 s on 16 vCPUs (AMD EPYC 9755).", "rev-vdW-DF2 points that relax a cluster, with the search for lower states (first steps chosen on PET-MAD-S v1.6.0, corrected to them), in the DFT code (52 atoms): 391 s on 16 vCPUs (AMD EPYC)."]}